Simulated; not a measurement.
{"formula": "Rb4HgP2S8", "space_group": "P-1", "property": "orbital make-up of the electronic states", "method": {"name": "r²SCAN+rVV10, with Löwdin's projections of the states", "program": "our DFT code", "known_error": "In our tests on 61 crystals, our DFT code and VASP agreed within 0.05 eV on a centre and 1 point on a share nine times in ten, but another choice of orbitals often changes a share by 10 to 60% of itself, and typically moves a centre by 0.1 eV, or by 0.3 for an early metal's d and 0.7 for a metal's p."}, "notes": ["Our DFT code projects the states on free atoms' orbitals, made orthogonal by Löwdin's method, and our own script averages over energy, so counts and shares are approximate.", "A shell's centre is the mean energy of the middle 80% of its filled states, over all its element's atoms, and its marks are the means around their 10% and 90% points. Its count includes its share of the bonds, so a formally empty shell has one too.", "Energies are from the valence-band top, and states are counted down to −17 eV. A shell may have gaps between its marks, so its centre is a mean and needn't be a level. Weight in a distant band can pull a mark far out, and the centre too.", "The shares of the highest filled and the lowest empty state are means over any states that are degenerate with them. Those within 0.3 eV can differ, since a flatter band nearby can outweigh that state.", "These states are calculated without spin–orbit coupling, which would split Hg 5d and Rb 4p.", "The remaining notes are on the crystal's structure and ground state.", "The gap in r²SCAN+rVV10 is typically 20 to 30% too narrow, by our tests."], "caution": "Some of these results are doubtful; see the notes after them.", "values": {"filled_shells": {"Rb 4p": {"electrons_per_atom": 6.0, "centre_eV": -10.06, "lower_mark_eV": -10.4, "upper_mark_eV": -9.8}, "Hg 5d": {"electrons_per_atom": 9.9, "centre_eV": -6.87, "lower_mark_eV": -7.6, "upper_mark_eV": -6.0}, "P 3p": {"electrons_per_atom": 2.8, "centre_eV": null, "lower_mark_eV": null, "upper_mark_eV": -4.1}, "S 3p": {"electrons_per_atom": 4.8, "centre_eV": -1.94, "lower_mark_eV": -5.6, "upper_mark_eV": -0.3}}, "shares_within_0.3_eV_of_the_valence_band_top_percent": {"S 3p": 97, "the rest": 2}, "shares_within_0.3_eV_of_the_conduction_band_bottom_percent": {"S 3p": 43, "P 3p": 4, "Hg 5d": 3, "the rest": 50}, "shares_of_the_highest_filled_state_percent": {"S 3p": 97, "Hg 5d": 1, "the rest": 1}, "shares_of_the_lowest_empty_state_percent": {"S 3p": 38, "P 3p": 9, "the rest": 52}}, "structure": {"cell": {"a": 6.653, "b": 6.879, "c": 9.191, "alpha": 97.29, "beta": 91.86, "gamma": 92.92}, "sites": [["Rb", "2i", 0.1929, 0.2594, 0.4709], ["Rb", "2i", 0.3881, 0.6822, 0.1559], ["Hg", "1a", 0, 0, 0], ["P", "2i", 0.297, 0.7772, 0.7358], ["S", "2i", 0.1258, 0.5668, 0.8151], ["S", "2i", 0.1497, 0.0482, 0.7775], ["S", "2i", 0.3061, 0.7508, 0.5141], ["S", "2i", 0.4275, 0.1904, 0.1622]], "relaxed_in": "r²SCAN+rVV10", "starting_structure": "a guess, made by putting other elements into another crystal's structure, and relaxing or resizing it with learned potentials"}, "ground_state": {"method": "r²SCAN+rVV10", "program": "our DFT code", "energy_above_hull_meV_per_atom": 0, "magnetic_order": "none"}, "notes_on_the_results": {"notes": ["Part of P 3p lies far down, among the s bands, which pull its lower mark down to −12.6 eV, and can pull its centre too, which comes out at −7.37 eV, so neither is given as a value.", "The highest energy at which Rb 4p holds most of the states is −9.68 eV, and the next band begins 1.25 eV above that.", "The rest of the states lies in shells that aren't named, such as most elements' outer s, or in no orbital, as between the atoms. At the conduction-band bottom it is so large that the named shells are a poor description. Most metals' empty p shells aren't projected on, so their neighbours' counts and shares take in part of that weight."]}, "run_times": {"this_property": ["Our DFT code, r²SCAN+rVV10 single point with density of states (15 atoms, 48 k-points, 432-point k-mesh for the density of states): 28 s on 16 vCPUs (AMD EPYC)."]}}